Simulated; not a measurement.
{"material": "P4₂/mmc PtS(101) on P-3m1 La₂O₃(0001)", "family": "junctions of semiconductors and insulators", "design": {"substrate": "La2O3", "film": "PtS", "fit": 1}, "method": "One abrupt interface between two stoichiometric slabs in vacuum, at 0 K, with the film strained to the substrate. Indices are on the axes of each space group's standard setting. Each crystal was relaxed beforehand in r²SCAN+rVV10 in VASP. The learned potential PET-MAD ranked its faces and endings, and with D3 chose the arrangement, and but for magnetic metals and some other magnets set the film's thinning and inner displacements and each slab's far face, which DFT holds as they are. r²SCAN+rVV10 in our DFT code (PAW, 480 eV, dipole correction) relaxed up to 6 Å on each side of the interface, and the same atoms of each slab alone, for up to three pairs of endings. The values are those of the pair with the highest work of separation less the cost of its two cuts, which is the potential's less what the bare slabs gain in DFT. Band edges are those of the unstrained bulk crystals in HSE06, plus any spin–orbit shift from r²SCAN in VASP, lined up by the atoms' potentials in each slab's middle, and followed to the interface along any field there.", "check_against_measurements": {"summary": "The valence offsets were compared with published measurements on 103 pairs, whatever face was measured, and the conduction offsets on 40, many of them derived from measured gaps. They were 0.91 and 0.93 eV off (root mean square). Half of the valence offsets were within 0.38 eV, but 19 missed by over 1 eV, and the worst by 3.9 eV. Sorted afterwards, those with a face that is said to be made neutral by a partly filled plane, or with a warning of a field, did no better than predicting no change, and those with a gap of over 6 eV were about 1.2 eV off. The work and the dipole are unchecked. About a fifth of the library was added after this comparison: most of its magnets, ordered alloys and semimetals, every crystal of over 24 atoms, and those with Pr, Nd or a noble gas.", "properties": {"valence offset": {"bar": "missed, with a mean error in a change of 0.92 eV, against a bar of 0.35 and 1.76 for predicting no change", "least_change_taken_as_resolved": "0.95 eV"}, "conduction offset": {"bar": "missed, with a mean error in a change of 0.70 eV, against a bar of 0.35 and 1.42 for predicting no change", "least_change_taken_as_resolved": "0.95 eV"}}}, "warnings": ["Nothing tests how far the two crystals would react in time, or whether this interface could be grown. Other faces, endings or oxygen contents can give very different values."], "caution": "Some of these results are doubtful; see the notes after them.", "substrate": {"formula": "La2O3", "space_group": "P-3m1", "lattice_lengths_A": [3.924, 3.924, 6.077], "face": "(0001)", "cells_in_the_ending": 1, "outer_planes_before_relaxing": "O, La at 0.7 Å, O at 2.1 Å", "on_the_relaxed_bare_face": "each element's outermost atom lies at a depth of 0.0 Å for O and 0.6 Å for La", "hse06_gap_eV": 5.27, "r2scan_rvv10_gap_without_spin_orbit_coupling_eV": 4.18, "spin_orbit_coupling_included": true, "bare_ionisation_energy_eV": 6.37, "bare_electron_affinity_eV": 1.09}, "film": {"formula": "PtS", "space_group": "P4_2/mmc", "lattice_lengths_A": [3.476, 3.476, 6.121], "face": "(101)", "cells_in_the_ending": 1, "outer_planes_before_relaxing": "S, Pt₂ at 0.8 Å, S at 1.5 Å", "on_the_relaxed_bare_face": "each element's outermost atom lies at a depth of 0.0 Å for S and 0.9 Å for Pt", "note": "The lattice lengths are the unstrained crystal's, and the bare levels the strained film's.", "hse06_gap_eV": 1.57, "r2scan_rvv10_gap_without_spin_orbit_coupling_eV": 0.8, "spin_orbit_coupling_included": true, "bare_ionisation_energy_eV": 6.09, "bare_electron_affinity_eV": 4.52}, "fit": "4 cells of PtS(101) on 7 of La₂O₃(0001), with [010] along [1-100], in 93.3 Å² and 233 atoms; the film is strained by −2.2% and −2.5% in the plane and +2.8% along its normal", "values": {"valence_offset_eV": 1.6, "conduction_offset_eV": -2.11, "work_of_separation_J_per_m2": 1.25, "shortest_distance_across_A": 2.01, "interface_dipole_eV": 1.32, "alignment": "straddling (type I), with the lower conduction edge in PtS and the higher valence edge in PtS"}, "standard_errors": {}, "definitions": {"valence_offset_eV": "The film's valence edge less the substrate's.", "conduction_offset_eV": "The film's conduction edge less the substrate's.", "work_of_separation_J_per_m2": "The energy to part the interface into two relaxed slabs, with the film still strained.", "shortest_distance_across_A": "The shortest distance between an atom of the substrate and one of the film.", "interface_dipole_eV": "How far joining raises the film's levels against the substrate's, from where a common vacuum level puts them."}, "search": ["the learned potential PET-MAD, with D3's dispersion, relaxed 32 placings, and has a work of separation of 1.57 J/m² for this one", "La₂O₃ ends, before relaxing and in one cell of its face, in O, La at 0.7 Å, O at 2.1 Å", "PtS ends, before relaxing and in one cell of its face, in S, Pt₂ at 0.8 Å, S at 1.5 Å"], "other_endings": [], "bonding": "shortest distance across 2.01 Å (Pt–O, the film's atom first); contacts within 1.17 times their covalent radii and 0.7 Å of both atoms' shortest: Pt–O 4.3 per nm² at 2.01–2.16 Å, S–La 8.6 per nm² at 2.96–3.38 Å, Pt–La 4.3 per nm² at 3.32–3.65 Å", "structure": {"cell_A": [[0.0, 6.797, 0.0], [-13.734, -3.398, 0.0], [0.0, 0.0, 56.0]], "symbols": "O La O La O O La O La O O La O La O O La O La O O La O La O O La O La O O La O La O O La O La O O La O La O O La O La O O La O La O O La O La O O La O La O O La O La O O La O La O O La O La O O La O La O O La O La O O La O La O O La O La O O La O La O S Pt Pt S S Pt Pt S S Pt Pt S S Pt Pt S S Pt Pt S S Pt Pt S S Pt Pt S S Pt Pt S S Pt Pt S S Pt Pt S S Pt Pt S S Pt Pt S S Pt Pt S S Pt Pt S S Pt Pt S S Pt Pt S S Pt Pt S S Pt Pt S S Pt Pt S S Pt Pt S S Pt Pt S S Pt Pt S S Pt Pt S S Pt Pt S S Pt Pt S S Pt Pt S S Pt Pt S S Pt Pt S S Pt Pt S S Pt Pt S S Pt Pt S S Pt Pt S", "substrate_atoms": 105, "positions_from_the_learned_potential_A": [[-11.77, 2.26, 7.25], [-9.81, 1.13, 7.88], [-11.77, 0.01, 9.42], [-11.78, 2.26, 10.91], [-9.81, 1.13, 11.59], [-11.77, 2.27, 13.35], [-9.81, 1.13, 14.01], [-11.77, 0.0, 15.5], [-11.77, 2.27, 16.99], [-9.81, 1.13, 17.65], [-11.89, 2.23, 19.44], [-9.91, 1.12, 20.09], [-11.56, -0.45, 21.73], [-11.86, 2.48, 23.35], [-10.33, 1.0, 24.14], [-7.85, 2.26, 7.25], [-5.89, 1.13, 7.88], [-7.85, 0.01, 9.42], [-7.85, 2.26, 10.91], [-5.88, 1.13, 11.59], [-7.85, 2.27, 13.35], [-5.89, 1.13, 14.01], [-7.85, 0.0, 15.5], [-7.85, 2.27, 16.99], [-5.89, 1.13, 17.65], [-7.83, 2.34, 19.57], [-5.88, 1.18, 20.15], [-8.49, 0.32, 21.69], [-8.06, 2.21, 22.99], [-6.02, 1.07, 22.59], [-9.81, -1.14, 7.25], [-7.85, 4.53, 7.88], [-9.81, 3.4, 9.42], [-9.81, -1.13, 10.91], [-7.85, 4.53, 11.59], [-9.81, -1.13, 13.35], [-7.85, 4.53, 14.01], [-9.81, 3.4, 15.5], [-9.81, -1.13, 16.99], [-7.85, 4.53, 17.65], [-9.8, -1.19, 19.4], [-7.84, 4.62, 20.14], [-10.2, 3.11, 21.79], [-9.71, -1.1, 23.18], [-7.76, 4.51, 22.53], [-3.93, 2.26, 7.25], [-1.96, 1.13, 7.88], [-3.92, 0.01, 9.42], [-3.93, 2.26, 10.91], [-1.96, 1.13, 11.59], [-3.92, 2.27, 13.35], [-1.96, 1.13, 14.01], [-3.92, 0.0, 15.5], [-3.92, 2.27, 16.99], [-1.96, 1.13, 17.65], [-3.93, 2.19, 19.43], [-1.93, 1.14, 20.16], [-3.52, -0.28, 21.62], [-4.0, 2.18, 23.15], [-3.82, 0.16, 24.28], [-5.89, -1.14, 7.25], [-3.93, 4.53, 7.88], [-5.88, 3.4, 9.42], [-5.89, -1.13, 10.91], [-3.92, 4.53, 11.59], [-5.89, -1.13, 13.35], [-3.92, 4.53, 14.01], [-5.89, 3.4, 15.5], [-5.89, -1.13, 16.99], [-3.92, 4.53, 17.65], [-5.91, -1.06, 19.49], [-3.87, 4.52, 20.11], [-5.27, 3.74, 21.77], [-5.71, -1.21, 23.27], [-3.94, 4.21, 24.25], [-0.0, 2.26, 7.25], [-11.78, -2.27, 7.88], [-13.73, -3.39, 9.42], [-0.0, 2.26, 10.91], [-11.77, -2.26, 11.59], [-0.0, 2.27, 13.35], [-11.77, -2.27, 14.01], [0.0, 0.0, 15.5], [-0.0, 2.27, 16.99], [-11.77, -2.27, 17.65], [-13.73, -1.11, 19.4], [-11.79, -2.29, 20.12], [-13.64, -2.77, 21.84], [-13.39, -0.97, 23.18], [-11.39, -2.26, 24.35], [-1.96, 5.66, 7.25], [-0.0, 4.53, 7.88], [-1.96, 3.4, 9.42], [-1.96, 5.66, 10.91], [-13.73, 1.13, 11.59], [-1.96, 5.66, 13.35], [-0.0, 4.53, 14.01], [-1.96, 3.4, 15.5], [-1.96, 5.66, 16.99], [-0.0, 4.53, 17.65], [-1.84, 5.66, 19.44], [-0.02, 4.47, 20.14], [-2.2, 3.15, 21.77], [-2.15, 5.49, 23.2], [-13.71, 1.27, 22.61], [-3.04, 0.49, 48.75], [-4.32, 5.59, 47.85], [-0.98, 0.49, 47.83], [-5.65, 0.49, 47.07], [-1.48, 0.48, 45.64], [-2.79, 5.58, 44.83], [-6.21, 0.48, 44.81], [-4.08, 0.48, 43.97], [-13.62, -2.92, 42.56], [-1.17, 5.57, 41.72], [-4.61, 0.48, 41.72], [-2.46, 0.48, 40.88], [-5.08, 0.48, 39.45], [-6.37, -1.22, 38.61], [-2.93, 0.48, 38.61], [-0.79, 0.48, 37.77], [-3.4, 0.48, 36.34], [-4.69, 5.57, 35.5], [-1.26, 0.48, 35.5], [-5.98, 0.48, 34.66], [-1.73, 0.48, 33.23], [-3.02, 5.57, 32.39], [-6.45, 0.48, 32.39], [-4.31, 0.48, 31.55], [-0.12, 0.51, 30.15], [-1.41, 5.61, 29.28], [-4.83, 0.5, 29.31], [-2.7, 0.52, 28.43], [-5.38, 0.48, 27.08], [-6.75, -1.22, 26.41], [-3.25, 0.42, 26.21], [-1.11, 0.59, 25.39], [-9.91, 3.89, 48.75], [-11.19, 2.19, 47.85], [-7.85, 3.89, 47.83], [-12.52, -2.91, 47.07], [-8.35, 3.88, 45.64], [-9.66, 2.18, 44.83], [-13.08, -2.92, 44.81], [-10.95, 3.88, 43.97], [-6.75, 3.87, 42.56], [-8.04, 2.17, 41.72], [-11.47, 3.88, 41.72], [-9.33, 3.88, 40.88], [-11.95, -2.92, 39.45], [-13.23, 2.17, 38.61], [-9.8, 3.88, 38.61], [-7.65, 3.88, 37.77], [-10.27, 3.87, 36.34], [-11.56, 2.17, 35.5], [-8.12, 3.88, 35.5], [-12.85, -2.92, 34.66], [-8.6, 3.87, 33.23], [-9.88, 2.17, 32.39], [-13.32, -2.92, 32.39], [-11.17, 3.88, 31.55], [-6.99, 3.86, 30.14], [-8.27, 2.16, 29.23], [-11.71, 3.88, 29.32], [-9.59, 3.86, 28.39], [-12.33, -2.83, 27.14], [-13.6, 2.26, 26.32], [-10.29, 4.06, 26.2], [-8.08, 3.9, 25.48], [-3.04, 3.89, 48.75], [-4.32, 2.19, 47.85], [-0.98, 3.89, 47.83], [-5.65, 3.89, 47.07], [-1.48, 3.88, 45.64], [-2.79, 2.18, 44.83], [-6.21, 3.88, 44.81], [-4.08, 3.88, 43.97], [-13.62, 0.48, 42.56], [-1.17, 2.17, 41.72], [-4.61, 3.88, 41.72], [-2.46, 3.88, 40.88], [-5.08, 3.87, 39.45], [-6.37, 2.17, 38.61], [-2.93, 3.88, 38.61], [-0.79, 3.88, 37.77], [-3.4, 3.87, 36.34], [-4.69, 2.17, 35.5], [-1.26, 3.88, 35.5], [-5.98, 3.88, 34.66], [-1.73, 3.87, 33.23], [-3.02, 2.17, 32.39], [-6.45, 3.88, 32.39], [-4.31, 3.88, 31.55], [-0.1, 3.92, 30.14], [-1.39, 2.22, 29.26], [-4.84, 3.86, 29.32], [-2.71, 3.91, 28.44], [-5.41, 3.88, 27.1], [-6.72, 2.18, 26.34], [-3.3, 4.0, 26.22], [-1.15, 3.93, 25.48], [-9.91, 0.49, 48.75], [-11.19, -1.21, 47.85], [-7.85, 0.49, 47.83], [-12.52, 0.49, 47.07], [-8.35, 0.48, 45.64], [-9.66, -1.22, 44.83], [-13.08, 0.48, 44.81], [-10.95, 0.48, 43.97], [-6.75, 0.48, 42.56], [-8.04, -1.22, 41.72], [-11.47, 0.48, 41.72], [-9.33, 0.48, 40.88], [-11.95, 0.48, 39.45], [-13.23, -1.22, 38.61], [-9.8, 0.48, 38.61], [-7.65, 0.48, 37.77], [-10.27, 0.48, 36.34], [-11.56, -1.22, 35.5], [-8.12, 0.48, 35.5], [-12.85, 0.48, 34.66], [-8.6, 0.48, 33.23], [-9.88, -1.22, 32.39], [-13.32, 0.48, 32.39], [-11.17, 0.48, 31.55], [-6.99, 0.46, 30.13], [-8.27, -1.24, 29.23], [-11.69, 0.53, 29.3], [-9.57, 0.46, 28.4], [-12.23, 0.58, 27.06], [-13.65, -1.13, 26.46], [-10.06, 0.62, 26.17], [-7.93, 0.46, 25.41]], "relaxed_positions_A": [[-11.77, 2.26, 7.25], [-9.81, 1.13, 7.88], [-11.77, 0.01, 9.42], [-11.78, 2.26, 10.91], [-9.81, 1.13, 11.59], [-11.77, 2.27, 13.35], [-9.81, 1.13, 14.01], [-11.77, 0.0, 15.5], [-11.77, 2.27, 16.99], [-9.81, 1.13, 17.65], [-11.89, 2.24, 19.46], [-9.9, 1.13, 20.09], [-11.62, -0.45, 21.74], [-11.84, 2.45, 23.33], [-10.45, 0.91, 24.23], [-7.85, 2.26, 7.25], [-5.89, 1.13, 7.88], [-7.85, 0.01, 9.42], [-7.85, 2.26, 10.91], [-5.88, 1.13, 11.59], [-7.85, 2.27, 13.35], [-5.89, 1.13, 14.01], [-7.85, 0.0, 15.5], [-7.85, 2.27, 16.99], [-5.89, 1.13, 17.65], [-7.82, 2.34, 19.61], [-5.86, 1.17, 20.15], [-8.53, 0.34, 21.74], [-8.01, 2.23, 22.98], [-6.02, 1.06, 22.62], [-9.81, -1.14, 7.25], [-7.85, 4.53, 7.88], [-9.81, 3.4, 9.42], [-9.81, -1.13, 10.91], [-7.85, 4.53, 11.59], [-9.81, -1.13, 13.35], [-7.85, 4.53, 14.01], [-9.81, 3.4, 15.5], [-9.81, -1.13, 16.99], [-7.85, 4.53, 17.65], [-9.8, -1.18, 19.42], [-7.84, 4.62, 20.15], [-10.16, 3.17, 21.8], [-9.74, -1.14, 23.16], [-7.74, 4.54, 22.57], [-3.93, 2.26, 7.25], [-1.96, 1.13, 7.88], [-3.92, 0.01, 9.42], [-3.93, 2.26, 10.91], [-1.96, 1.13, 11.59], [-3.92, 2.27, 13.35], [-1.96, 1.13, 14.01], [-3.92, 0.0, 15.5], [-3.92, 2.27, 16.99], [-1.96, 1.13, 17.65], [-3.92, 2.21, 19.45], [-1.92, 1.12, 20.15], [-3.55, -0.28, 21.64], [-3.98, 2.18, 23.14], [-3.8, 0.18, 24.34], [-5.89, -1.14, 7.25], [-3.93, 4.53, 7.88], [-5.88, 3.4, 9.42], [-5.89, -1.13, 10.91], [-3.92, 4.53, 11.59], [-5.89, -1.13, 13.35], [-3.92, 4.53, 14.01], [-5.89, 3.4, 15.5], [-5.89, -1.13, 16.99], [-3.92, 4.53, 17.65], [-5.9, -1.06, 19.51], [-3.89, 4.53, 20.1], [-5.28, 3.71, 21.79], [-5.69, -1.2, 23.29], [-3.93, 4.18, 24.3], [-0.0, 2.26, 7.25], [-11.78, -2.27, 7.88], [-13.73, -3.39, 9.42], [-0.0, 2.26, 10.91], [-11.77, -2.26, 11.59], [0.0, 2.27, 13.35], [-11.77, -2.27, 14.01], [0.0, 0.0, 15.5], [0.0, 2.27, 16.99], [-11.77, -2.27, 17.65], [-13.74, -1.11, 19.42], [-11.79, -2.29, 20.11], [-13.71, -2.82, 21.85], [-13.48, -0.98, 23.16], [-11.34, -2.35, 24.41], [-1.96, 5.66, 7.25], [-0.0, 4.53, 7.88], [-1.96, 3.4, 9.42], [-1.96, 5.66, 10.91], [-13.73, 1.13, 11.59], [-1.96, 5.66, 13.35], [0.0, 4.53, 14.01], [-1.96, 3.4, 15.5], [-1.96, 5.66, 16.99], [0.0, 4.53, 17.65], [-1.86, 5.64, 19.46], [-0.01, 4.47, 20.14], [-2.12, 3.1, 21.84], [-2.12, 5.51, 23.2], [-13.72, 1.27, 22.66], [-3.06, 0.5, 48.81], [-4.33, 5.6, 47.91], [-0.99, 0.5, 47.89], [-5.66, 0.5, 47.13], [-1.49, 0.5, 45.7], [-2.8, 5.59, 44.89], [-6.22, 0.5, 44.87], [-4.09, 0.5, 44.03], [-13.63, -2.91, 42.62], [-1.18, 5.59, 41.78], [-4.62, 0.49, 41.78], [-2.47, 0.49, 40.94], [-5.09, 0.49, 39.51], [-6.38, -1.21, 38.67], [-2.94, 0.49, 38.67], [-0.8, 0.49, 37.83], [-3.41, 0.49, 36.4], [-4.7, 5.59, 35.56], [-1.27, 0.49, 35.56], [-5.99, 0.49, 34.72], [-1.74, 0.49, 33.29], [-3.03, 5.59, 32.45], [-6.46, 0.49, 32.45], [-4.32, 0.49, 31.61], [-0.13, 0.52, 30.2], [-1.43, 5.63, 29.34], [-4.84, 0.51, 29.36], [-2.71, 0.54, 28.48], [-5.38, 0.49, 27.12], [-6.75, -1.21, 26.44], [-3.25, 0.42, 26.26], [-1.12, 0.6, 25.45], [-9.92, 3.9, 48.81], [-11.2, 2.2, 47.91], [-7.86, 3.9, 47.89], [-12.53, -2.89, 47.13], [-8.36, 3.9, 45.7], [-9.67, 2.2, 44.89], [-13.09, -2.9, 44.87], [-10.96, 3.9, 44.03], [-6.76, 3.89, 42.62], [-8.05, 2.19, 41.78], [-11.49, 3.89, 41.78], [-9.34, 3.89, 40.94], [-11.96, -2.91, 39.51], [-13.24, 2.19, 38.67], [-9.81, 3.89, 38.67], [-7.67, 3.89, 37.83], [-10.28, 3.89, 36.4], [-11.57, 2.19, 35.56], [-8.14, 3.89, 35.56], [-12.86, -2.91, 34.72], [-8.61, 3.89, 33.29], [-9.89, 2.19, 32.45], [-13.33, -2.9, 32.45], [-11.18, 3.89, 31.61], [-7.0, 3.87, 30.19], [-8.28, 2.17, 29.29], [-11.72, 3.89, 29.37], [-9.6, 3.87, 28.43], [-12.33, -2.82, 27.18], [-13.6, 2.27, 26.36], [-10.28, 4.05, 26.24], [-8.08, 3.9, 25.53], [-3.06, 3.9, 48.81], [-4.33, 2.2, 47.91], [-0.99, 3.9, 47.89], [-5.66, 3.9, 47.13], [-1.49, 3.9, 45.7], [-2.8, 2.2, 44.89], [-6.22, 3.89, 44.87], [-4.09, 3.9, 44.03], [-13.63, 0.49, 42.62], [-1.18, 2.19, 41.78], [-4.62, 3.89, 41.78], [-2.47, 3.89, 40.94], [-5.09, 3.89, 39.51], [-6.38, 2.19, 38.67], [-2.94, 3.89, 38.67], [-0.8, 3.89, 37.83], [-3.41, 3.89, 36.4], [-4.7, 2.19, 35.56], [-1.27, 3.89, 35.56], [-5.99, 3.89, 34.72], [-1.74, 3.89, 33.29], [-3.03, 2.19, 32.45], [-6.46, 3.89, 32.45], [-4.32, 3.89, 31.61], [-0.12, 3.93, 30.19], [-1.41, 2.23, 29.32], [-4.85, 3.89, 29.37], [-2.72, 3.92, 28.48], [-5.42, 3.9, 27.15], [-6.74, 2.19, 26.4], [-3.3, 4.01, 26.27], [-1.16, 3.94, 25.52], [-9.92, 0.5, 48.81], [-11.2, -1.2, 47.91], [-7.86, 0.5, 47.89], [-12.53, 0.5, 47.13], [-8.36, 0.5, 45.7], [-9.67, -1.2, 44.89], [-13.09, 0.5, 44.87], [-10.96, 0.5, 44.03], [-6.76, 0.49, 42.62], [-8.05, -1.21, 41.78], [-11.49, 0.49, 41.78], [-9.34, 0.49, 40.94], [-11.96, 0.49, 39.51], [-13.24, -1.21, 38.67], [-9.81, 0.49, 38.67], [-7.67, 0.49, 37.83], [-10.28, 0.49, 36.4], [-11.57, -1.21, 35.56], [-8.14, 0.49, 35.56], [-12.86, 0.49, 34.72], [-8.61, 0.49, 33.29], [-9.89, -1.21, 32.45], [-13.33, 0.49, 32.45], [-11.18, 0.49, 31.61], [-7.0, 0.48, 30.19], [-8.29, -1.23, 29.3], [-11.7, 0.54, 29.35], [-9.58, 0.47, 28.45], [-12.25, 0.59, 27.12], [-13.64, -1.12, 26.49], [-10.08, 0.6, 26.22], [-7.96, 0.48, 25.46]], "largest_force_eV_per_A": 0.058}, "notes_on_the_results": {"warnings": ["The joined cell has rearranged, moving an atom of O in La₂O₃ by 2.2 Å, and another search could end elsewhere."]}, "run_times": ["structure search with the learned potential PET-MAD and D3 (233 atoms): 839 s on 16 vCPUs (AMD EPYC).", "r²SCAN+rVV10 potentials and edges of a bulk crystal in our DFT code, 2 runs (4 to 5 atoms): 6 to 8 s each on 16 vCPUs (AMD EPYC, Intel Xeon).", "HSE06 band edges of a bulk crystal in our DFT code, 2 runs (4 to 5 atoms): 7 to 8 s each on 16 vCPUs (AMD EPYC, Intel Xeon).", "r²SCAN+rVV10 relaxation of a slab in our DFT code, 3 runs (105 to 233 atoms): 54 to 2,692 s each on 16 vCPUs (AMD EPYC).", "r²SCAN+rVV10 single point of a slab in our DFT code, 3 runs (105 to 233 atoms): 31 to 830 s each on 16 vCPUs (AMD EPYC, Intel Xeon)."]}